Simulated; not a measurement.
{"material": "Pnma Sb₂S₃(100) on Cmc2₁ Ca₃Ti₂O₇(100)", "family": "junctions of semiconductors and insulators", "design": {"substrate": "Ca3Ti2O7", "film": "Sb2S3", "fit": 1}, "method": "One abrupt interface between two stoichiometric slabs in vacuum, at 0 K, with the film strained to the substrate. Indices are on the axes of each space group's standard setting. Each crystal was relaxed beforehand in r²SCAN+rVV10 in VASP. The learned potential PET-MAD ranked its faces and endings, and with D3 chose the arrangement, and but for magnetic metals and some other magnets set the film's thinning and inner displacements and each slab's far face, which DFT holds as they are. r²SCAN+rVV10 in our DFT code (PAW, 480 eV, dipole correction) relaxed up to 6 Å on each side of the interface, and the same atoms of each slab alone, for up to three pairs of endings. The values are those of the pair with the highest work of separation less the cost of its two cuts, which is the potential's less what the bare slabs gain in DFT. Band edges are those of the unstrained bulk crystals in HSE06, plus any spin–orbit shift from r²SCAN in VASP, lined up by the atoms' potentials in each slab's middle, and followed to the interface along any field there.", "check_against_measurements": {"summary": "The valence offsets were compared with published measurements on 103 pairs, whatever face was measured, and the conduction offsets on 40, many of them derived from measured gaps. They were 0.91 and 0.93 eV off (root mean square). Half of the valence offsets were within 0.38 eV, but 19 missed by over 1 eV, and the worst by 3.9 eV. Sorted afterwards, those with a face that is said to be made neutral by a partly filled plane, or with a warning of a field, did no better than predicting no change, and those with a gap of over 6 eV were about 1.2 eV off. The work and the dipole are unchecked. About a fifth of the library was added after this comparison: most of its magnets, ordered alloys and semimetals, every crystal of over 24 atoms, and those with Pr, Nd or a noble gas.", "properties": {"valence offset": {"bar": "missed, with a mean error in a change of 0.92 eV, against a bar of 0.35 and 1.76 for predicting no change", "least_change_taken_as_resolved": "0.95 eV"}, "conduction offset": {"bar": "missed, with a mean error in a change of 0.70 eV, against a bar of 0.35 and 1.42 for predicting no change", "least_change_taken_as_resolved": "0.95 eV"}}}, "known_limit": "Our DFT code often warns that a k-mesh, which is shifted off Γ, lacks the crystal's symmetry. For 107 bulk crystals with that warning, the HSE06 gaps were within 0.1 eV of VASP's. Its effect on the slabs is untested.", "warnings": ["Nothing tests how far the two crystals would react in time, or whether this interface could be grown. Other faces, endings or oxygen contents can give very different values."], "substrate": {"formula": "Ca3Ti2O7", "space_group": "Cmc2_1", "lattice_lengths_A": [19.41, 5.4, 5.436], "face": "(100)", "cells_in_the_ending": 1, "outer_planes_before_relaxing": "Ca₂O₂, Ti₂O₂ at 1.8 Å, O₂ at 2.2 Å", "on_the_relaxed_bare_face": "each element's outermost atom lies at a depth of 0.0 Å for O, 0.2 Å for Ca and 1.9 Å for Ti", "hse06_gap_eV": 4.03, "r2scan_rvv10_gap_without_spin_orbit_coupling_eV": 2.87, "spin_orbit_coupling_included": false, "bare_ionisation_energy_eV": 5.39, "bare_electron_affinity_eV": 1.36}, "film": {"formula": "Sb2S3", "space_group": "Pnma", "lattice_lengths_A": [11.443, 3.839, 11.22], "face": "(100)", "cells_in_the_ending": 1, "outer_planes_before_relaxing": "S, SbS at 0.8 Å, SbS at 1.9 Å, SbS at 2.8 Å", "on_the_relaxed_bare_face": "each element's outermost atom lies at a depth of 0.0 Å for S and 0.7 Å for Sb", "note": "The lattice lengths are the unstrained crystal's, and the bare levels the strained film's.", "hse06_gap_eV": 1.78, "r2scan_rvv10_gap_without_spin_orbit_coupling_eV": 1.47, "spin_orbit_coupling_included": true, "bare_ionisation_energy_eV": 5.78, "bare_electron_affinity_eV": 4.0}, "fit": "2 cells of Sb₂S₃(100) on 3 of Ca₃Ti₂O₇(100), with [010] along [011], in 88.1 Å² and 224 atoms; the film is strained by +2.5% and −0.2% in the plane and −0.9% along its normal", "values": {"valence_offset_eV": 1.32, "conduction_offset_eV": -0.93, "work_of_separation_J_per_m2": 0.45, "shortest_distance_across_A": 2.06, "interface_dipole_eV": 1.71, "alignment": "straddling (type I), with the lower conduction edge in Sb₂S₃ and the higher valence edge in Sb₂S₃"}, "standard_errors": {}, "definitions": {"valence_offset_eV": "The film's valence edge less the substrate's.", "conduction_offset_eV": "The film's conduction edge less the substrate's.", "work_of_separation_J_per_m2": "The energy to part the interface into two relaxed slabs, with the film still strained.", "shortest_distance_across_A": "The shortest distance between an atom of the substrate and one of the film.", "interface_dipole_eV": "How far joining raises the film's levels against the substrate's, from where a common vacuum level puts them."}, "search": ["the learned potential PET-MAD, with D3's dispersion, relaxed 32 placings, and has a work of separation of 0.54 J/m² for this one", "Ca₃Ti₂O₇ ends, before relaxing and in one cell of its face, in Ca₂O₂, Ti₂O₂ at 1.8 Å, O₂ at 2.2 Å", "Sb₂S₃ ends, before relaxing and in one cell of its face, in S, SbS at 0.8 Å, SbS at 1.9 Å, SbS at 2.8 Å"], "other_endings": [], "bonding": "shortest distance across 2.06 Å (Sb–O, the film's atom first); contacts within 1.17 times their covalent radii and 0.7 Å of both atoms' shortest: Sb–O 1.1 per nm² at 2.06 Å, S–Ca 6.8 per nm² at 2.88–3.29 Å, Sb–Ca 1.1 per nm² at 3.60 Å", "structure": {"cell_A": [[5.4, 5.436, 0.0], [-10.799, 5.436, 0.0], [0.0, 0.0, 56.0]], "symbols": "O O Ca Ca O O Ti Ti O O Ca Ca O O O O Ti Ti O O Ca Ca O O O O Ca Ca O O Ti Ti O O Ca Ca O O O O Ti Ti O O Ca Ca O O O O Ca Ca O O Ti Ti O O Ca Ca O O O O Ti Ti O O Ca Ca O O O O Ca Ca O O Ti Ti O O Ca Ca O O O O Ti Ti O O Ca Ca O O O O Ca Ca O O Ti Ti O O Ca Ca O O O O Ti Ti O O Ca Ca O O O O Ca Ca O O Ti Ti O O Ca Ca O O O O Ti Ti O O Ca Ca O O S Sb S S Sb Sb S S Sb S S Sb S S Sb Sb S S Sb S S Sb S S Sb Sb S S Sb S S Sb S S Sb Sb S S Sb S S Sb S S Sb Sb S S Sb S S Sb S S Sb Sb S S Sb S S Sb S S Sb Sb S S Sb S S Sb S S Sb Sb S S Sb S", "substrate_atoms": 144, "positions_from_the_learned_potential_A": [[-3.7, 8.22, 7.47], [-1.69, 5.5, 7.47], [-3.94, 5.89, 7.69], [-1.45, 8.62, 7.69], [-5.15, 9.96, 9.1], [-0.25, 7.24, 9.1], [-4.05, 8.41, 9.33], [-1.35, 5.7, 9.33], [-2.94, 6.73, 9.63], [-7.85, 4.01, 9.63], [-1.36, 8.17, 11.29], [-4.04, 5.44, 11.29], [-0.97, 5.73, 11.28], [-4.43, 8.44, 11.28], [-7.89, 4.06, 12.9], [-2.91, 6.78, 12.9], [-1.35, 5.66, 13.2], [-4.05, 8.38, 13.2], [-0.21, 7.2, 13.43], [-5.19, 9.92, 13.43], [-1.39, 8.56, 14.91], [-4.01, 5.84, 14.91], [-1.69, 5.54, 15.1], [-3.71, 8.26, 15.1], [-1.01, 8.26, 17.14], [-4.39, 5.54, 17.14], [-1.31, 5.84, 17.33], [-4.09, 8.56, 17.33], [-7.89, 4.49, 18.8], [-2.91, 7.2, 18.8], [-1.35, 8.38, 19.04], [-4.05, 5.66, 19.04], [-0.21, 6.78, 19.34], [-5.19, 9.5, 19.34], [-4.07, 8.15, 20.97], [-1.35, 5.46, 20.94], [-3.68, 5.72, 20.93], [-1.74, 8.46, 20.94], [-5.17, 9.43, 22.6], [-0.25, 6.75, 22.56], [-4.04, 5.66, 22.9], [-1.34, 8.39, 22.91], [-2.95, 7.23, 23.1], [-7.86, 4.51, 23.13], [-4.11, 8.54, 24.55], [-1.29, 5.86, 24.61], [-4.34, 5.48, 24.76], [-1.02, 8.21, 24.76], [1.7, 2.78, 7.47], [-7.09, 5.5, 7.47], [-9.34, 5.89, 7.69], [-6.85, 8.62, 7.69], [0.25, 4.52, 9.1], [-5.65, 7.24, 9.1], [1.35, 2.98, 9.33], [-6.75, 5.7, 9.33], [-8.34, 6.73, 9.63], [2.95, 4.01, 9.63], [-6.76, 8.17, 11.29], [-9.44, 5.44, 11.29], [-6.37, 5.73, 11.28], [0.97, 3.01, 11.28], [2.91, 4.06, 12.9], [-8.31, 6.78, 12.9], [-6.75, 5.66, 13.2], [1.35, 2.95, 13.2], [-5.61, 7.2, 13.43], [0.21, 4.49, 13.43], [-6.79, 8.56, 14.91], [-9.41, 5.84, 14.91], [-7.09, 5.54, 15.1], [1.69, 2.82, 15.1], [-6.41, 8.26, 17.14], [-9.79, 5.54, 17.14], [-6.71, 5.84, 17.33], [1.31, 3.12, 17.33], [2.91, 4.49, 18.8], [-8.31, 7.2, 18.8], [-6.75, 8.38, 19.04], [-9.45, 5.66, 19.04], [-5.61, 6.78, 19.34], [0.21, 4.06, 19.34], [1.34, 2.72, 20.96], [-6.75, 5.45, 20.96], [-9.09, 5.73, 20.97], [-7.14, 8.43, 20.97], [0.27, 4.04, 22.57], [-5.65, 6.71, 22.6], [-9.46, 5.7, 22.96], [-6.75, 8.41, 22.96], [-8.38, 7.23, 23.22], [2.96, 4.52, 23.21], [1.24, 3.3, 24.63], [-6.61, 5.82, 24.55], [-9.85, 5.39, 24.78], [-6.33, 8.11, 24.77], [-3.7, 2.78, 7.47], [3.7, 5.5, 7.47], [1.46, 5.89, 7.69], [-1.45, 3.18, 7.69], [-5.15, 4.52, 9.1], [-0.25, 1.8, 9.1], [-4.05, 2.98, 9.33], [4.05, 5.7, 9.33], [2.46, 6.73, 9.63], [-2.45, 4.01, 9.63], [-1.36, 2.73, 11.29], [1.36, 5.44, 11.29], [4.43, 5.73, 11.28], [-4.43, 3.01, 11.28], [-2.49, 4.06, 12.9], [2.49, 6.78, 12.9], [4.05, 5.66, 13.2], [-4.05, 2.95, 13.2], [-0.21, 1.77, 13.43], [-5.19, 4.49, 13.43], [-1.39, 3.12, 14.91], [1.39, 5.84, 14.91], [3.71, 5.54, 15.1], [-3.71, 2.82, 15.1], [-1.01, 2.82, 17.14], [1.01, 5.54, 17.14], [4.09, 5.84, 17.33], [-4.09, 3.12, 17.33], [-2.49, 4.49, 18.8], [-2.91, 1.77, 18.8], [-1.35, 2.95, 19.04], [1.35, 5.66, 19.04], [-0.21, 1.34, 19.34], [-5.19, 4.06, 19.34], [-4.05, 2.74, 20.96], [4.09, 5.43, 20.98], [1.76, 5.74, 20.94], [-1.72, 3.01, 20.93], [-5.15, 4.01, 22.62], [-0.25, 1.31, 22.64], [1.34, 5.72, 22.89], [-1.33, 3.02, 22.89], [-2.94, 1.83, 23.12], [-2.42, 4.57, 23.05], [-4.14, 3.12, 24.64], [4.07, 6.03, 24.63], [0.96, 5.62, 24.7], [-1.05, 2.96, 24.71], [-4.99, 4.32, 48.53], [-2.44, 4.49, 47.86], [-5.68, 7.73, 47.82], [0.23, 4.52, 46.76], [-6.23, 5.57, 46.65], [3.17, 4.29, 45.87], [-3.06, 5.1, 45.59], [-8.02, 7.4, 44.87], [-0.47, 5.24, 44.53], [2.14, 5.33, 43.86], [-6.01, 5.37, 42.88], [-5.91, 7.96, 42.2], [-2.67, 4.74, 41.96], [2.28, 2.44, 41.12], [-4.92, 4.27, 40.89], [1.96, 5.45, 40.18], [-5.23, 7.28, 39.95], [-0.3, 4.99, 39.12], [-7.82, 7.2, 38.86], [3.06, 4.35, 38.2], [-5.03, 4.34, 37.18], [-2.41, 4.47, 36.54], [-5.69, 7.69, 36.28], [0.18, 4.55, 35.45], [-6.14, 5.44, 35.2], [3.18, 4.27, 34.51], [-3.12, 5.15, 34.28], [-8.06, 7.45, 33.45], [-0.52, 5.24, 33.2], [2.08, 5.36, 32.53], [-6.02, 5.36, 31.51], [-5.96, 8.05, 30.89], [-2.71, 4.75, 30.53], [2.31, 2.46, 29.82], [-4.99, 4.33, 29.51], [1.81, 5.58, 28.73], [-5.25, 7.31, 28.61], [-0.4, 5.01, 27.62], [-7.71, 7.24, 27.62], [3.07, 4.35, 26.91], [-2.29, 7.04, 48.53], [0.26, 7.21, 47.86], [-8.38, 5.01, 47.82], [-2.47, 1.81, 46.76], [-3.53, 8.29, 46.65], [0.47, 1.57, 45.87], [-0.36, 7.82, 45.59], [-5.32, 10.12, 44.87], [-3.17, 2.52, 44.53], [-0.56, 2.61, 43.86], [-3.31, 8.08, 42.88], [-8.61, 5.25, 42.2], [0.03, 7.46, 41.96], [4.98, 5.16, 41.12], [-2.22, 6.99, 40.89], [-0.74, 2.73, 40.18], [-7.93, 4.56, 39.95], [-3.0, 2.27, 39.12], [-5.12, 9.91, 38.86], [0.36, 1.63, 38.2], [-2.33, 7.06, 37.18], [0.28, 7.19, 36.54], [-8.39, 4.97, 36.28], [-2.52, 1.83, 35.45], [-3.44, 8.16, 35.2], [0.48, 1.55, 34.51], [-0.42, 7.87, 34.28], [-5.36, 10.16, 33.45], [-3.22, 2.52, 33.2], [-0.62, 2.65, 32.53], [-3.3, 8.1, 31.49], [-8.62, 5.27, 30.91], [0.03, 7.44, 30.5], [4.97, 5.14, 29.83], [-2.25, 7.01, 29.5], [-0.93, 2.88, 28.82], [-7.93, 4.61, 28.59], [-3.06, 2.31, 27.56], [-5.06, 10.03, 27.57], [0.37, 1.65, 27.05]], "relaxed_positions_A": [[-3.7, 8.22, 7.47], [-1.69, 5.5, 7.47], [-3.94, 5.89, 7.69], [-1.45, 8.62, 7.69], [-5.15, 9.96, 9.1], [-0.25, 7.24, 9.1], [-4.05, 8.41, 9.33], [-1.35, 5.7, 9.33], [-2.94, 6.73, 9.63], [-7.85, 4.01, 9.63], [-1.36, 8.17, 11.29], [-4.04, 5.44, 11.29], [-0.97, 5.73, 11.28], [-4.43, 8.44, 11.28], [-7.89, 4.06, 12.9], [-2.91, 6.78, 12.9], [-1.35, 5.66, 13.2], [-4.05, 8.38, 13.2], [-0.21, 7.2, 13.43], [-5.19, 9.92, 13.43], [-1.39, 8.56, 14.91], [-4.01, 5.84, 14.91], [-1.69, 5.54, 15.1], [-3.71, 8.26, 15.1], [-1.01, 8.26, 17.14], [-4.39, 5.54, 17.14], [-1.31, 5.84, 17.33], [-4.09, 8.56, 17.33], [-7.89, 4.49, 18.8], [-2.91, 7.2, 18.8], [-1.35, 8.38, 19.04], [-4.05, 5.66, 19.04], [-0.21, 6.78, 19.34], [-5.19, 9.5, 19.34], [-4.1, 8.1, 20.98], [-1.36, 5.44, 20.94], [-3.7, 5.7, 20.94], [-1.76, 8.49, 20.96], [-5.16, 9.46, 22.66], [-0.26, 6.75, 22.53], [-4.04, 5.62, 22.91], [-1.35, 8.34, 22.91], [-2.94, 7.21, 23.06], [-7.91, 4.5, 23.22], [-4.1, 8.43, 24.54], [-1.31, 5.81, 24.66], [-4.31, 5.48, 24.77], [-1.04, 8.19, 24.76], [1.7, 2.78, 7.47], [-7.09, 5.5, 7.47], [-9.34, 5.89, 7.69], [-6.85, 8.62, 7.69], [0.25, 4.52, 9.1], [-5.65, 7.24, 9.1], [1.35, 2.98, 9.33], [-6.75, 5.7, 9.33], [-8.34, 6.73, 9.63], [2.95, 4.01, 9.63], [-6.76, 8.17, 11.29], [-9.44, 5.44, 11.29], [-6.37, 5.73, 11.28], [0.97, 3.01, 11.28], [2.91, 4.06, 12.9], [-8.31, 6.78, 12.9], [-6.75, 5.66, 13.2], [1.35, 2.95, 13.2], [-5.61, 7.2, 13.43], [0.21, 4.49, 13.43], [-6.79, 8.56, 14.91], [-9.41, 5.84, 14.91], [-7.09, 5.54, 15.1], [1.69, 2.82, 15.1], [-6.41, 8.26, 17.14], [-9.79, 5.54, 17.14], [-6.71, 5.84, 17.33], [1.31, 3.12, 17.33], [2.91, 4.49, 18.8], [-8.31, 7.2, 18.8], [-6.75, 8.38, 19.04], [-9.45, 5.66, 19.04], [-5.61, 6.78, 19.34], [0.21, 4.06, 19.34], [1.35, 2.79, 20.95], [-6.66, 5.41, 20.96], [-9.04, 5.76, 21.03], [-7.13, 8.43, 21.0], [0.28, 4.03, 22.58], [-5.64, 6.71, 22.61], [-9.41, 5.65, 22.82], [-6.77, 8.38, 23.01], [-8.4, 7.19, 23.32], [2.95, 4.52, 23.23], [1.24, 3.33, 24.68], [-6.6, 5.79, 24.58], [-9.94, 5.19, 25.19], [-6.32, 8.08, 24.78], [-3.7, 2.78, 7.47], [3.7, 5.5, 7.47], [1.46, 5.89, 7.69], [-1.45, 3.18, 7.69], [-5.15, 4.52, 9.1], [-0.25, 1.8, 9.1], [-4.05, 2.98, 9.33], [4.05, 5.7, 9.33], [2.46, 6.73, 9.63], [-2.45, 4.01, 9.63], [-1.36, 2.73, 11.29], [1.36, 5.44, 11.29], [4.43, 5.73, 11.28], [-4.43, 3.01, 11.28], [-2.49, 4.06, 12.9], [2.49, 6.78, 12.9], [4.05, 5.66, 13.2], [-4.05, 2.95, 13.2], [-0.21, 1.77, 13.43], [-5.19, 4.49, 13.43], [-1.39, 3.12, 14.91], [1.39, 5.84, 14.91], [3.71, 5.54, 15.1], [-3.71, 2.82, 15.1], [-1.01, 2.82, 17.14], [1.01, 5.54, 17.14], [4.09, 5.84, 17.33], [-4.09, 3.12, 17.33], [-2.49, 4.49, 18.8], [-2.91, 1.77, 18.8], [-1.35, 2.95, 19.04], [1.35, 5.66, 19.04], [-0.21, 1.34, 19.34], [-5.19, 4.06, 19.34], [-4.05, 2.72, 20.96], [4.05, 5.43, 21.0], [1.76, 5.72, 20.95], [-1.71, 2.98, 20.94], [-5.17, 4.01, 22.63], [-0.23, 1.27, 22.71], [1.33, 5.72, 22.9], [-1.33, 3.01, 22.89], [-2.95, 1.84, 23.12], [-2.42, 4.57, 23.02], [-4.14, 3.08, 24.69], [4.03, 6.05, 24.64], [0.94, 5.66, 24.7], [-1.07, 2.99, 24.71], [-4.97, 4.42, 48.6], [-2.42, 4.59, 47.93], [-5.67, 7.83, 47.89], [0.25, 4.62, 46.84], [-6.22, 5.67, 46.72], [3.18, 4.39, 45.94], [-3.05, 5.2, 45.66], [-8.0, 7.5, 44.94], [-0.46, 5.34, 44.6], [2.15, 5.43, 43.93], [-6.0, 5.47, 42.95], [-5.9, 8.06, 42.27], [-2.65, 4.84, 42.03], [2.29, 2.54, 41.19], [-4.91, 4.37, 40.96], [1.98, 5.55, 40.25], [-5.21, 7.38, 40.02], [-0.28, 5.09, 39.19], [-7.81, 7.3, 38.93], [3.08, 4.45, 38.28], [-5.02, 4.44, 37.25], [-2.4, 4.57, 36.61], [-5.68, 7.79, 36.35], [0.2, 4.65, 35.52], [-6.13, 5.54, 35.28], [3.2, 4.37, 34.58], [-3.11, 5.25, 34.35], [-8.04, 7.55, 33.52], [-0.51, 5.34, 33.27], [2.1, 5.46, 32.6], [-5.99, 5.48, 31.67], [-5.92, 8.46, 30.86], [-2.64, 4.9, 30.67], [2.36, 2.65, 29.81], [-4.99, 4.52, 29.67], [1.93, 5.67, 28.76], [-5.19, 7.4, 28.7], [-0.36, 5.15, 27.69], [-7.52, 7.36, 27.68], [3.12, 4.48, 26.88], [-2.27, 7.13, 48.6], [0.28, 7.31, 47.93], [-8.37, 5.11, 47.89], [-2.45, 1.91, 46.84], [-3.52, 8.39, 46.72], [0.48, 1.67, 45.94], [-0.35, 7.92, 45.66], [-5.3, 10.22, 44.94], [-3.16, 2.62, 44.6], [-0.55, 2.71, 43.93], [-3.3, 8.18, 42.95], [-8.6, 5.35, 42.27], [0.05, 7.56, 42.03], [4.99, 5.26, 41.19], [-2.21, 7.09, 40.96], [-0.72, 2.83, 40.25], [-7.91, 4.66, 40.02], [-2.98, 2.37, 39.19], [-5.11, 10.01, 38.93], [0.38, 1.73, 38.28], [-2.32, 7.16, 37.25], [0.3, 7.29, 36.61], [-8.38, 5.07, 36.35], [-2.5, 1.93, 35.52], [-3.43, 8.26, 35.28], [0.5, 1.65, 34.58], [-0.41, 7.97, 34.35], [-5.34, 10.26, 33.52], [-3.21, 2.62, 33.27], [-0.6, 2.75, 32.6], [-3.26, 8.28, 31.56], [-8.51, 5.41, 30.93], [0.1, 7.53, 30.61], [5.03, 5.32, 29.85], [-2.16, 7.15, 29.62], [-0.93, 3.02, 28.89], [-7.8, 4.77, 28.64], [-3.05, 2.45, 27.59], [-4.93, 10.27, 27.18], [0.42, 1.87, 27.1]], "largest_force_eV_per_A": 0.129}, "run_times": ["structure search with the learned potential PET-MAD and D3 (224 atoms): 551 s on 16 vCPUs (AMD EPYC).", "r²SCAN+rVV10 potentials and edges of a bulk crystal in our DFT code, 2 runs (20 to 24 atoms): 6 to 9 s each on 16 vCPUs (AMD EPYC).", "HSE06 band edges of a bulk crystal in our DFT code (24 atoms): 19 s on 60 vCPUs (AMD EPYC).", "HSE06 band edges of a bulk crystal in our DFT code (20 atoms): 18 s on 16 vCPUs (AMD EPYC).", "r²SCAN+rVV10 relaxation of a slab in our DFT code, 3 runs (80 to 224 atoms): 45 to 2,602 s each on 16 vCPUs (Intel Xeon).", "r²SCAN+rVV10 single point of a slab in our DFT code, 3 runs (80 to 224 atoms): 96 to 752 s each on 16 vCPUs (Intel Xeon)."]}